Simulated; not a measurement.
{"step": "Ti(N(CH3)2)2Cl2* + H* → Ti(N(CH3)2)Cl2* + HN(CH3)2*", "face": "Al₃Ti(110)", "method": "r²SCAN+rVV10 single points in two plane-wave PAW programs, our DFT code and VASP 6.6.1 (at 600 eV, mostly on its GW or hard potentials, with real-space projectors and from a rough start in RPBE), on a saddle and the minima on its two sides, as rev-vdW-DF2 made them from a learned potential's path. They share the slab of 84 atoms, the k-mesh and the smearing. Both values are without spin, so that they can be compared. rev-vdW-DF2 found no moment at the saddle, though r²SCAN may have a lower, magnetic state. The minima needn't be the lowest states of the reactants and products, and a star marks what is adsorbed. This tests the programs, and says nothing of the functional's own error.", "bonded": {"before": "Ti to 4 Al and 1 Ti; N to 1 Al (×2); Cl to 1 Al (×2); H to 2 Al and 1 Ti", "top": "Ti to 4 Al and 1 Ti; N to 1 Al (×2); Cl to 1 Al; H to 1 Al", "after": "Ti to 4 Al and 1 Ti; N to 1 Al (×2); Cl to 1 Al"}, "top_above_the_minimum_before_it_eV": {"our DFT code": 1.496, "VASP": 1.496, "difference": "0.000 eV, 0.0% of their mean size"}, "top_above_the_minimum_after_it_eV": {"our DFT code": 0.986, "VASP": 0.973, "difference": "0.013 eV, 1.3% of their mean size"}, "run_times": ["r²SCAN+rVV10 single point on a slab in our DFT code, with a search for lower electronic states, 3 runs (106 atoms): 123 to 165 s each on 16 vCPUs (AMD EPYC)."]}